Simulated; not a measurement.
{"series": "Light impurities in W₂C, at C vacancies", "what_changes": "the guest", "about": "These values are gathered from the members' own records, and the series may have further members that aren't given here. A pair of members is compared in the methods that have both. The methods disagree on it if two put it in opposite orders, each by more than any stated margin, and it's otherwise too close to tell if one is within that margin. Signs are counted likewise. A percentage is null where the mean size is within the margin. Agreement between methods doesn't show that they're right.", "quantities": [{"quantity": "the static solution energy from the guest's element, with the removed atom going to its own pure element, in eV", "methods_and_checks": ["Calculated in VASP, in an ideal crystal, at r²SCAN's structures, which began from learned potentials' searches. The other methods are single points. We found no sound measurement for this sort of guest and host, so these values are unchecked."], "members": [{"member": "H", "note": "The guest's element is taken as H₂ gas. C has 2 kinds of site, and its lowest vacancy found is on the Wyckoff site 2d with or without the guest.", "r²SCAN": 0.2, "r²SCAN+rVV10": 0.16, "PBEsol": 0.04, "RPBE": 0.33}, {"member": "N", "note": "The guest's element is taken as N₂ gas. This crystal has empty places, and in the lowest interstitial at least one of its atoms has left its own site, which may take a high barrier. The values assume that such an atom stays near, though it may go off altogether and leave the guest with a vacancy. By the quicker settings, the guest in the undisturbed crystal lies about 0.2 eV higher, and would have a higher solution energy, a stronger binding to vacancies and perhaps a lower barrier, by up to that much. C has 2 kinds of site, and its lowest vacancy found is on the Wyckoff site 2d alone, and on the site 1a with the guest, so the binding energy includes that move. Its own record lists a doubt.", "r²SCAN": -0.1, "r²SCAN+rVV10": -0.24, "PBEsol": -0.34, "RPBE": 0.41}, {"member": "O", "note": "The guest's element is taken as O₂ gas. C has 2 kinds of site, and its lowest vacancy found is on the Wyckoff site 2d alone, and on the site 1a with the guest, so the binding energy includes that move.", "r²SCAN": -1.11, "r²SCAN+rVV10": -1.2, "PBEsol": -0.95, "RPBE": -0.47}, {"member": "F", "note": "The guest's element is taken as F₂ gas. C has 2 kinds of site, and its lowest vacancy found is on the Wyckoff site 2d alone, and on the site 1a with the guest, so the binding energy includes that move.", "r²SCAN": -0.1, "r²SCAN+rVV10": -0.14, "PBEsol": 0.61, "RPBE": 0.68}, {"member": "Cl", "note": "The guest's element is taken as Cl₂ gas. C has 2 kinds of site, and its lowest vacancy found is on the Wyckoff site 2d alone, and on the site 1a with the guest, so the binding energy includes that move.", "r²SCAN": 4.38, "r²SCAN+rVV10": 4.23, "PBEsol": 4.59, "RPBE": 5.0}], "agreement": {"margin": 0.03, "all methods": {"on_each_member's_sign": {"agree": 3, "disagree": 2}, "on_each_pair's_order": {"agree": 7, "disagree": 2, "too_close_to_tell": 1}}, "r²SCAN+rVV10 against r²SCAN": {"on_each_member's_sign": {"agree": 5, "disagree": 0}, "on_each_pair's_order": {"agree": 9, "disagree": 0, "too_close_to_tell": 1}, "mean_difference": -0.092, "mean_absolute_difference_as_percent_of_the_mean_size": 7.8, "mean_absolute_difference_in_changes_between_members_as_percent_of_their_mean_size": 2.8}, "PBEsol against r²SCAN": {"on_each_member's_sign": {"agree": 4, "disagree": 1}, "on_each_pair's_order": {"agree": 8, "disagree": 1, "too_close_to_tell": 1}, "mean_difference": 0.136, "mean_absolute_difference_as_percent_of_the_mean_size": 25.1, "mean_absolute_difference_in_changes_between_members_as_percent_of_their_mean_size": 20.1}, "RPBE against r²SCAN": {"on_each_member's_sign": {"agree": 3, "disagree": 2}, "on_each_pair's_order": {"agree": 7, "disagree": 2, "too_close_to_tell": 1}, "mean_difference": 0.536, "mean_absolute_difference_as_percent_of_the_mean_size": 45.5, "mean_absolute_difference_in_changes_between_members_as_percent_of_their_mean_size": 12.7}}}, {"quantity": "the static binding energy of an interstitial guest to the vacancy, positive where they attract, in eV", "methods_and_checks": ["Calculated in VASP, in an ideal crystal, at r²SCAN's structures, which began from learned potentials' searches. The other methods are single points. We found no sound measurement for this sort of guest and host, so these values are unchecked."], "members": [{"member": "H", "note": "C has 2 kinds of site, and its lowest vacancy found is on the Wyckoff site 2d with or without the guest.", "r²SCAN": 0.5, "r²SCAN+rVV10": 0.5, "PBEsol": 0.48, "RPBE": 0.48}, {"member": "N", "note": "This crystal has empty places, and in the lowest interstitial at least one of its atoms has left its own site, which may take a high barrier. The values assume that such an atom stays near, though it may go off altogether and leave the guest with a vacancy. By the quicker settings, the guest in the undisturbed crystal lies about 0.2 eV higher, and would have a higher solution energy, a stronger binding to vacancies and perhaps a lower barrier, by up to that much. C has 2 kinds of site, and its lowest vacancy found is on the Wyckoff site 2d alone, and on the site 1a with the guest, so the binding energy includes that move. Its own record lists a doubt.", "r²SCAN": 1.14, "r²SCAN+rVV10": 1.13, "PBEsol": 1.12, "RPBE": 1.1}, {"member": "O", "note": "C has 2 kinds of site, and its lowest vacancy found is on the Wyckoff site 2d alone, and on the site 1a with the guest, so the binding energy includes that move.", "r²SCAN": 0.7, "r²SCAN+rVV10": 0.71, "PBEsol": 0.82, "RPBE": 0.74}, {"member": "F", "note": "C has 2 kinds of site, and its lowest vacancy found is on the Wyckoff site 2d alone, and on the site 1a with the guest, so the binding energy includes that move.", "r²SCAN": 0.11, "r²SCAN+rVV10": 0.06, "PBEsol": -0.01, "RPBE": 0.08}, {"member": "Cl", "note": "C has 2 kinds of site, and its lowest vacancy found is on the Wyckoff site 2d alone, and on the site 1a with the guest, so the binding energy includes that move.", "r²SCAN": 0.98, "r²SCAN+rVV10": 0.95, "PBEsol": 0.8, "RPBE": 0.87}], "agreement": {"margin": 0.03, "all methods": {"on_each_member's_sign": {"agree": 4, "disagree": 0, "too_close_to_tell": 1}, "on_each_pair's_order": {"agree": 9, "disagree": 0, "too_close_to_tell": 1}}, "r²SCAN+rVV10 against r²SCAN": {"on_each_member's_sign": {"agree": 5, "disagree": 0}, "on_each_pair's_order": {"agree": 10, "disagree": 0}, "mean_difference": -0.016, "mean_absolute_difference_as_percent_of_the_mean_size": 2.9, "mean_absolute_difference_in_changes_between_members_as_percent_of_their_mean_size": 5.9}, "PBEsol against r²SCAN": {"on_each_member's_sign": {"agree": 4, "disagree": 0, "too_close_to_tell": 1}, "on_each_pair's_order": {"agree": 9, "disagree": 0, "too_close_to_tell": 1}, "mean_difference": -0.044, "mean_absolute_difference_as_percent_of_the_mean_size": 13.4, "mean_absolute_difference_in_changes_between_members_as_percent_of_their_mean_size": 27.6}, "RPBE against r²SCAN": {"on_each_member's_sign": {"agree": 5, "disagree": 0}, "on_each_pair's_order": {"agree": 10, "disagree": 0}, "mean_difference": -0.032, "mean_absolute_difference_as_percent_of_the_mean_size": 7.0, "mean_absolute_difference_in_changes_between_members_as_percent_of_their_mean_size": 12.6}}}]}